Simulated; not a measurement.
{"formula": "Na3Cm2(BO3)3", "space_group": "Amm2", "property": "Bader charges", "method": {"name": "r²SCAN, with Bader's analysis of the density", "program": "our DFT code", "known_error": "In our tests on over 100 crystals, our DFT code's and VASP's mean charges of an element differed by 0.01 e in the median, and by about 0.3 e at most, in perchlorates, where our DFT code's match a calculation with all the electrons."}, "notes": ["A Bader charge is not an oxidation state: in a salt it's usually smaller, and in an alloy it also counts how the atoms share the space.", "Our own script averages the atoms' charges, and gives any maximum of the density on a bond between two like atoms of a non-metal or metalloid to those atoms.", "The values leave out spin–orbit coupling.", "The remaining notes are on the crystal's structure and ground state.", "Nearly all the compounds of Cm from which the hull is built are copies of like elements' compounds, so a missing competing phase is likelier than usual.", "The gap in r²SCAN is typically 20 to 30% too narrow, by our tests.", "With spin–orbit coupling a gap in r²SCAN is usually too narrow, so it needn't be nearer the real one than the gap without.", "r²SCAN can choose the wrong magnetic order, or give one to a crystal that really has none."], "values": {"mean_charges_e": {"Na": 0.89, "Cm": 2.19, "B": 2.39, "O": -1.58}, "mean_basin_volumes_Å3": {"Na": 8.7, "Cm": 16.2, "B": 1.6, "O": 15.3}}, "structure": {"cell": {"a": 5.104, "b": 11.181, "c": 7.043}, "sites": [["Na", "2a", 0, 0, 0], ["Na", "2a", 0, 0, 0.4307], ["Na", "2b", 0.5, 0, 0.6808], ["Cm", "4e", 0.5, 0.2115, 0.3123], ["B", "2b", 0.5, 0, 0.089], ["B", "4d", 0, 0.2187, 0.6361], ["O", "2b", 0.5, 0, 0.2864], ["O", "4d", 0, 0.1688, 0.2155], ["O", "4e", 0.5, 0.1063, 0.9941], ["O", "8f", 0.2348, 0.161, 0.6033]], "relaxed_in": "r²SCAN", "starting_structure": "a guess, made by putting other elements into another crystal's structure, with its cell estimated from like compounds, by learned potentials and a fit to DFT's volumes"}, "ground_state": {"method": "r²SCAN", "program": "our DFT code", "energy_above_hull_meV_per_atom": 0, "magnetic_order": "antiferromagnetic"}, "run_times": {"this_property": ["Our DFT code, r²SCAN single point with Bader charges (17 atoms, 192 k-points, spin-polarised): 56 s on 16 vCPUs (Intel Xeon)."]}}